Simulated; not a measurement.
{"series": "The cleavage of hcp Ru on (1 0 -1 0), with H between sites", "what_changes": "the coverage", "about": "These values are gathered from the members' own records, and the series may have further members that aren't given here. A pair of members is compared in the methods that have both. The methods disagree on it if two put it in opposite orders, each by more than any stated margin, and it's otherwise too close to tell if one is within that margin. Signs are counted likewise. A percentage is null where the mean size is within the margin. Agreement between methods doesn't show that they're right.", "quantities": [{"quantity": "the change in the relaxed work of separation, in eV for each guest", "methods_and_checks": ["The work of separation is the energy to part the crystal at a cut, per unit area, and so is the sum of the two new faces' energies. The rigid one moves the two sides apart with no atom relaxed, and the traction is its slope with the opening. The relaxed work's change for each guest is the guest's energy on the new face less that in the crystal, which is the segregation energy in Rice and Wang's theory of embrittlement. A negative one weakens the crystal. The number of guests is fixed, as in a fast fracture, and every cell is neutral. r²SCAN relaxed a member in VASP 6.6.1 (a patched build), and any other functional is a single point on its structures, strained to its own lattice but for HSE06 and r²SCAN+rVV10. On the cases calculated so far, the main method passed its check against published measurements, most of them taken from abstracts or at second hand: against hydrogen's measured heats of adsorption on metals, less those of solution, the sign was right in 16 of 16. The size was off by 27% (0.19 eV) at the median of 16, and typically 1.3 times the measured one, and the order was right in 96% of the pairs whose measurements differ by over 30%."], "members": [{"member": "4.34 per nm²", "note": "From either of two starts, a single point for PBEsol's value kept under half the moments of the state that it repeats, so it may be another magnetic state's. From either of two starts, a single point for RPBE's value kept under half the moments of the state that it repeats, so it may be another magnetic state's. r²SCAN gave the host's atoms at the faces moments of up to 0.5 μB, though the crystal isn't a magnet. It tends to overstate metals' magnetism.", "r2SCAN": -0.92, "PBEsol": -0.83, "RPBE": -0.85, "r2SCAN+rVV10": -0.91}, {"member": "8.68 per nm²", "note": "From either of two starts, a single point for PBEsol's value kept under half the moments of the state that it repeats, so it may be another magnetic state's. From either of two starts, a single point for RPBE's value kept under half the moments of the state that it repeats, so it may be another magnetic state's. r²SCAN gave the host's atoms at the faces moments of up to 0.5 μB, though the crystal isn't a magnet. It tends to overstate metals' magnetism.", "r2SCAN": -0.93, "PBEsol": -0.85, "RPBE": -0.85, "r2SCAN+rVV10": -0.92}, {"member": "17.36 per nm²", "note": "From either of two starts, a single point for PBEsol's value kept under half the moments of the state that it repeats, so it may be another magnetic state's. From either of two starts, a single point for RPBE's value kept under half the moments of the state that it repeats, so it may be another magnetic state's. r²SCAN gave the host's atoms at the faces moments of up to 0.61 μB, though the crystal isn't a magnet. It tends to overstate metals' magnetism.", "r2SCAN": -0.96, "PBEsol": -0.89, "RPBE": -0.89, "r2SCAN+rVV10": -0.95}], "agreement": {"margin": 0.03, "all methods": {"on_each_member's_sign": {"agree": 3, "disagree": 0}, "on_each_pair's_order": {"agree": 1, "disagree": 0, "too_close_to_tell": 2}}, "PBEsol against r2SCAN": {"on_each_member's_sign": {"agree": 3, "disagree": 0}, "on_each_pair's_order": {"agree": 1, "disagree": 0, "too_close_to_tell": 2}, "mean_difference": 0.08, "mean_absolute_difference_as_percent_of_the_mean_size": 8.5, "mean_absolute_difference_in_changes_between_members_as_percent_of_their_mean_size": null}, "RPBE against r2SCAN": {"on_each_member's_sign": {"agree": 3, "disagree": 0}, "on_each_pair's_order": {"agree": 1, "disagree": 0, "too_close_to_tell": 2}, "mean_difference": 0.0733, "mean_absolute_difference_as_percent_of_the_mean_size": 7.8, "mean_absolute_difference_in_changes_between_members_as_percent_of_their_mean_size": null}, "r2SCAN+rVV10 against r2SCAN": {"on_each_member's_sign": {"agree": 3, "disagree": 0}, "on_each_pair's_order": {"agree": 1, "disagree": 0, "too_close_to_tell": 2}, "mean_difference": 0.01, "mean_absolute_difference_as_percent_of_the_mean_size": 1.1, "mean_absolute_difference_in_changes_between_members_as_percent_of_their_mean_size": null}}}, {"quantity": "the change in the peak of the rigid traction, in per cent", "methods_and_checks": ["The work of separation is the energy to part the crystal at a cut, per unit area, and so is the sum of the two new faces' energies. The rigid one moves the two sides apart with no atom relaxed, and the traction is its slope with the opening. The relaxed work's change for each guest is the guest's energy on the new face less that in the crystal, which is the segregation energy in Rice and Wang's theory of embrittlement. A negative one weakens the crystal. The number of guests is fixed, as in a fast fracture, and every cell is neutral. r²SCAN relaxed a member in VASP 6.6.1 (a patched build), and any other functional is a single point on its structures, strained to its own lattice but for HSE06 and r²SCAN+rVV10. On the cases calculated so far, the main method passed its check against published measurements, most of them taken from abstracts or at second hand: against hydrogen's measured heats of adsorption on metals, less those of solution, the sign was right in 16 of 16. The size was off by 27% (0.19 eV) at the median of 16, and typically 1.3 times the measured one, and the order was right in 96% of the pairs whose measurements differ by over 30%."], "members": [{"member": "4.34 per nm²", "note": "From either of two starts, a single point for PBEsol's value kept under half the moments of the state that it repeats, so it may be another magnetic state's. From either of two starts, a single point for RPBE's value kept under half the moments of the state that it repeats, so it may be another magnetic state's. r²SCAN gave the host's atoms at the faces moments of up to 0.5 μB, though the crystal isn't a magnet. It tends to overstate metals' magnetism.", "r2SCAN": -6.3, "PBEsol": -5.4, "RPBE": -5.6, "r2SCAN+rVV10": -6.0}, {"member": "8.68 per nm²", "note": "From either of two starts, a single point for PBEsol's value kept under half the moments of the state that it repeats, so it may be another magnetic state's. From either of two starts, a single point for RPBE's value kept under half the moments of the state that it repeats, so it may be another magnetic state's. r²SCAN gave the host's atoms at the faces moments of up to 0.5 μB, though the crystal isn't a magnet. It tends to overstate metals' magnetism.", "r2SCAN": -13.1, "PBEsol": -11.3, "RPBE": -11.7, "r2SCAN+rVV10": -12.6}, {"member": "17.36 per nm²", "note": "From either of two starts, a single point for PBEsol's value kept under half the moments of the state that it repeats, so it may be another magnetic state's. From either of two starts, a single point for RPBE's value kept under half the moments of the state that it repeats, so it may be another magnetic state's. r²SCAN gave the host's atoms at the faces moments of up to 0.61 μB, though the crystal isn't a magnet. It tends to overstate metals' magnetism.", "r2SCAN": -11.5, "PBEsol": -10.0, "RPBE": -10.1, "r2SCAN+rVV10": -11.1}], "agreement": {"margin": 1.0, "all methods": {"on_each_member's_sign": {"agree": 3, "disagree": 0}, "on_each_pair's_order": {"agree": 3, "disagree": 0}}, "PBEsol against r2SCAN": {"on_each_member's_sign": {"agree": 3, "disagree": 0}, "on_each_pair's_order": {"agree": 3, "disagree": 0}, "mean_difference": 1.4, "mean_absolute_difference_as_percent_of_the_mean_size": 13.6, "mean_absolute_difference_in_changes_between_members_as_percent_of_their_mean_size": 13.2}, "RPBE against r2SCAN": {"on_each_member's_sign": {"agree": 3, "disagree": 0}, "on_each_pair's_order": {"agree": 3, "disagree": 0}, "mean_difference": 1.17, "mean_absolute_difference_as_percent_of_the_mean_size": 11.3, "mean_absolute_difference_in_changes_between_members_as_percent_of_their_mean_size": 10.3}, "r2SCAN+rVV10 against r2SCAN": {"on_each_member's_sign": {"agree": 3, "disagree": 0}, "on_each_pair's_order": {"agree": 3, "disagree": 0}, "mean_difference": 0.4, "mean_absolute_difference_as_percent_of_the_mean_size": 3.9, "mean_absolute_difference_in_changes_between_members_as_percent_of_their_mean_size": 2.9}}}]}